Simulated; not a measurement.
{"material": "I-43d Bi₄Ge₃O₁₂(110) on F-43m ZnTe(110)", "family": "junctions of semiconductors and insulators", "design": {"substrate": "ZnTe", "film": "Bi4Ge3O12", "fit": 1}, "method": "One abrupt interface between two stoichiometric slabs in vacuum, at 0 K, with the film strained to the substrate. Indices are on the axes of each space group's standard setting. Each crystal was relaxed beforehand in r²SCAN+rVV10 in VASP. The learned potential PET-MAD ranked its faces and endings, and with D3 chose the arrangement, and but for magnetic metals and some other magnets set the film's thinning and inner displacements and each slab's far face, which DFT holds as they are. r²SCAN+rVV10 in our DFT code (PAW, 480 eV, dipole correction) relaxed up to 6 Å on each side of the interface, and the same atoms of each slab alone, for up to three pairs of endings. The values are those of the pair with the highest work of separation less the cost of its two cuts, which is the potential's less what the bare slabs gain in DFT. Band edges are those of the unstrained bulk crystals in HSE06, plus any spin–orbit shift, lined up by the atoms' potentials in each slab's middle, and followed to the interface along any field there. The spin–orbit shifts of Bi₄Ge₃O₁₂ are HSE06's own, on that build. They're how far the whole zone's edges move, against the mean potential, when the coupling is turned on. The spin–orbit shifts of ZnTe are from r²SCAN in VASP.", "check_against_measurements": {"summary": "The valence offsets were compared with published measurements on 103 pairs, whatever face was measured, and the conduction offsets on 40, many of them derived from measured gaps. They were 0.91 and 0.93 eV off (root mean square). Half of the valence offsets were within 0.38 eV, but 19 missed by over 1 eV, and the worst by 3.9 eV. Sorted afterwards, those with a face that is said to be made neutral by a partly filled plane, or with a warning of a field, did no better than predicting no change, and those with a gap of over 6 eV were about 1.2 eV off. The work and the dipole are unchecked. About a fifth of the library was added after this comparison: most of its magnets, ordered alloys and semimetals, every crystal of over 24 atoms, and those with Pr, Nd or a noble gas.", "properties": {"valence offset": {"bar": "missed, with a mean error in a change of 0.92 eV, against a bar of 0.35 and 1.76 for predicting no change", "least_change_taken_as_resolved": "0.95 eV"}, "conduction offset": {"bar": "missed, with a mean error in a change of 0.70 eV, against a bar of 0.35 and 1.42 for predicting no change", "least_change_taken_as_resolved": "0.95 eV"}}}, "known_limit": "Our DFT code often warns that a k-mesh, which is shifted off Γ, lacks the crystal's symmetry. For 107 bulk crystals with that warning, the HSE06 gaps were within 0.1 eV of VASP's. Its effect on the slabs is untested.", "warnings": ["Only those faces of Bi₄Ge₃O₁₂ that have small cells were tried, so it may have one of lower energy.", "Nothing tests how far the two crystals would react in time, or whether this interface could be grown. Other faces, endings or oxygen contents can give very different values."], "caution": "Some of these results are doubtful; see the notes after them.", "substrate": {"formula": "ZnTe", "space_group": "F-43m", "lattice_lengths_A": [6.085, 6.085, 6.085], "face": "(110)", "cells_in_the_ending": 1, "outer_planes_before_relaxing": "ZnTe, ZnTe at 2.2 Å", "on_the_relaxed_bare_face": "each element's outermost atom lies at a depth of 0.0 Å for Te and 0.7 Å for Zn", "hse06_gap_eV": 2.03, "r2scan_rvv10_gap_without_spin_orbit_coupling_eV": 1.83, "spin_orbit_coupling_included": true, "bare_ionisation_energy_eV": 5.37, "bare_electron_affinity_eV": 3.34}, "film": {"formula": "Bi4Ge3O12", "space_group": "I-43d", "lattice_lengths_A": [10.468, 10.468, 10.468], "face": "(110)", "cells_in_the_ending": 1, "outer_planes_before_relaxing": "O, Bi at 0.6 Å, O at 1.0 Å, GeO₂ at 1.7 Å (the cut goes through a plane of GeO₂, and leaves it partly filled, with O)", "on_the_relaxed_bare_face": "each element's outermost atom lies at a depth of 0.0 Å for O, 0.5 Å for Bi and 1.1 Å for Ge", "note": "The lattice lengths are the unstrained crystal's, and the bare levels the strained film's.", "hse06_gap_eV": 4.44, "r2scan_rvv10_gap_without_spin_orbit_coupling_eV": 4.15, "spin_orbit_coupling_included": true, "bare_ionisation_energy_eV": 7.38, "bare_electron_affinity_eV": 2.94}, "fit": "2 cells of Bi₄Ge₃O₁₂(110) on 6 of ZnTe(110), with [001] along [1-1-1], in 157.1 Å² and 298 atoms; the film is strained by +0.7% and +0.7% in the plane and −0.2% along its normal", "values": {"valence_offset_eV": -2.7, "conduction_offset_eV": -0.29, "work_of_separation_J_per_m2": 0.44, "shortest_distance_across_A": 1.91, "interface_dipole_eV": -0.69, "alignment": "staggered (type II), with the lower conduction edge in Bi₄Ge₃O₁₂ and the higher valence edge in ZnTe"}, "standard_errors": {}, "definitions": {"valence_offset_eV": "The film's valence edge less the substrate's.", "conduction_offset_eV": "The film's conduction edge less the substrate's.", "work_of_separation_J_per_m2": "The energy to part the interface into two relaxed slabs, with the film still strained.", "shortest_distance_across_A": "The shortest distance between an atom of the substrate and one of the film.", "interface_dipole_eV": "How far joining raises the film's levels against the substrate's, from where a common vacuum level puts them."}, "search": ["the learned potential PET-MAD, with D3's dispersion, relaxed 64 placings of 2 pairs of endings, and has a work of separation of 0.46 J/m² for this one", "ZnTe ends, before relaxing and in one cell of its face, in ZnTe, ZnTe at 2.2 Å", "Bi₄Ge₃O₁₂ ends, before relaxing and in one cell of its face, in O, Bi at 0.6 Å, O at 1.0 Å, GeO₂ at 1.7 Å (the cut goes through a plane of GeO₂, and leaves it partly filled, with O)"], "other_endings": null, "bonding": "shortest distance across 1.91 Å (O–Zn, the film's atom first); contacts within 1.17 times their covalent radii and 0.7 Å of both atoms' shortest: O–Zn 1.9 per nm² at 1.91–1.98 Å, Bi–Te 0.6 per nm² at 2.94 Å", "structure": {"cell_A": [[8.606, 6.085, 0.0], [-8.606, 12.171, 0.0], [0.0, 0.0, 51.2]], "symbols": "Zn Te Zn Te Zn Te Zn Te Zn Te Zn Te Zn Te Zn Te Zn Te Zn Te Zn Te Zn Te Zn Te Zn Te Zn Te Zn Te Zn Te Zn Te Zn Te Zn Te Zn Te Zn Te Zn Te Zn Te Zn Te Zn Te Zn Te Zn Te Zn Te Zn Te Zn Te Zn Te Zn Te Zn Te Zn Te Zn Te Zn Te Zn Te Zn Te Zn Te Zn Te Zn Te Zn Te Zn Te Zn Te Zn Te Zn Te Zn Te Zn Te Zn Te Zn Te Zn Te Zn Te Zn Te O Bi O Ge O O Bi O O Ge O O Bi O O Ge O O Bi Bi O O Ge O O Bi O O Ge O O Bi O O Ge O O Bi Bi O O Ge O O Bi O O Ge O O Bi O O Ge O O Bi Bi O O Ge O O Bi O O Ge O O Bi O O Ge O O Bi Bi O O Ge O O Bi O O Ge O O Bi O O Ge O Bi O O Bi O Ge O O Bi O O Ge O O Bi O O Ge O O Bi Bi O O Ge O O Bi O O Ge O O Bi O O Ge O O Bi Bi O O Ge O O Bi O O Ge O O Bi O O Ge O O Bi Bi O O Ge O O Bi O O Ge O O Bi O O Ge O O Bi Bi O O Ge O O Bi O O Ge O O Bi O O Ge O Bi O", "substrate_atoms": 108, "positions_from_the_learned_potential_A": [[4.3, 11.7, 7.48], [-2.15, 10.49, 6.75], [-2.15, 9.14, 9.01], [-4.31, 7.61, 9.11], [-4.3, 12.16, 11.26], [-2.15, 10.63, 11.22], [-2.15, 9.13, 13.38], [-4.3, 7.61, 13.38], [4.3, 12.17, 15.53], [-2.15, 10.65, 15.53], [-2.15, 9.13, 17.69], [-4.3, 7.61, 17.69], [-4.31, 6.1, 19.86], [-2.16, 10.64, 19.84], [-2.22, 9.19, 22.08], [-4.31, 7.57, 22.05], [4.31, 11.77, 23.89], [-2.18, 10.69, 24.25], [-4.31, 11.7, 7.48], [-2.15, 16.57, 6.75], [-2.15, 15.23, 9.01], [-4.31, 13.7, 9.11], [4.3, 6.07, 11.26], [-2.15, 16.72, 11.22], [-2.15, 15.21, 13.38], [-4.3, 13.69, 13.38], [-4.3, 12.17, 15.53], [-2.15, 16.73, 15.53], [-2.15, 15.21, 17.69], [-4.3, 13.69, 17.69], [-4.32, 12.17, 19.83], [6.47, 4.59, 19.81], [-2.24, 15.12, 21.88], [-4.36, 13.66, 21.96], [-4.42, 12.17, 24.18], [6.38, 4.64, 23.91], [-0.01, 17.79, 7.48], [2.15, 4.4, 6.75], [2.15, 3.06, 9.01], [-0.0, 1.53, 9.11], [0.0, 6.07, 11.26], [2.15, 4.55, 11.22], [2.15, 3.04, 13.38], [-0.0, 1.52, 13.38], [0.0, 0.0, 15.53], [2.15, 4.56, 15.53], [2.15, 3.04, 17.69], [-0.0, 1.52, 17.69], [-8.55, 12.17, 19.83], [2.15, 4.57, 19.85], [2.26, 3.21, 22.16], [0.1, 1.6, 21.92], [0.12, 17.85, 23.53], [2.18, 4.57, 24.41], [-0.01, 5.62, 7.48], [2.15, 10.49, 6.75], [2.15, 9.14, 9.01], [-0.0, 7.61, 9.11], [0.0, 12.16, 11.26], [2.15, 10.63, 11.22], [2.15, 9.13, 13.38], [0.0, 7.61, 13.38], [-0.0, 6.09, 15.53], [2.15, 10.65, 15.53], [2.15, 9.13, 17.69], [-0.0, 7.61, 17.69], [-0.02, 6.07, 19.82], [2.16, 10.64, 19.82], [2.17, 9.01, 21.91], [-0.07, 7.63, 21.93], [0.03, 5.61, 23.56], [2.08, 10.41, 24.11], [-0.01, 11.7, 7.48], [-6.46, 10.49, 6.75], [-6.46, 9.14, 9.01], [-0.0, 13.7, 9.11], [0.0, 18.25, 11.26], [-6.45, 10.63, 11.22], [2.15, 15.21, 13.38], [0.0, 13.69, 13.38], [-0.0, 12.17, 15.53], [-6.45, 10.65, 15.53], [2.15, 15.21, 17.69], [0.0, 13.69, 17.69], [0.0, 12.15, 19.81], [-6.43, 10.61, 19.86], [-6.39, 9.19, 22.14], [0.03, 13.77, 21.9], [-0.01, 11.75, 23.46], [-6.46, 10.5, 24.41], [4.3, 5.62, 7.48], [-2.15, 4.4, 6.75], [-2.15, 3.06, 9.01], [4.3, 7.61, 9.11], [4.3, 12.16, 11.26], [-2.15, 4.55, 11.22], [6.45, 9.13, 13.38], [4.3, 7.61, 13.38], [4.3, 6.09, 15.53], [-2.15, 4.56, 15.53], [6.45, 9.13, 17.69], [4.3, 7.61, 17.69], [4.29, 6.09, 19.89], [-2.17, 4.56, 19.79], [6.43, 9.07, 21.91], [4.3, 7.54, 22.09], [4.22, 6.3, 24.55], [-2.07, 4.3, 24.11], [0.19, 14.98, 44.45], [3.66, 8.45, 43.91], [4.95, 6.68, 43.96], [0.74, 16.17, 43.35], [-7.92, 11.83, 43.58], [2.44, 7.04, 42.79], [-1.33, 13.83, 43.04], [5.29, 8.78, 42.5], [-5.59, 13.39, 42.67], [5.63, 7.02, 42.4], [-0.34, 15.53, 42.04], [7.21, 6.43, 41.99], [0.67, 0.93, 41.89], [3.26, 3.96, 41.94], [-2.93, 14.75, 41.87], [-4.7, 14.55, 41.68], [-0.58, 12.67, 41.39], [4.8, 6.5, 40.94], [2.83, 5.63, 40.72], [-1.67, 16.48, 40.56], [0.38, 17.57, 40.31], [-4.95, 13.96, 40.03], [-0.28, 13.18, 39.72], [1.44, 3.87, 39.48], [-0.7, 14.86, 39.4], [4.89, 8.79, 39.43], [2.92, 7.9, 39.24], [4.02, 4.75, 39.04], [-7.25, 11.6, 38.83], [-1.27, 12.28, 38.59], [1.28, 1.13, 38.42], [2.78, 2.71, 38.22], [-1.96, 16.85, 38.19], [5.54, 7.21, 38.04], [5.13, 5.51, 37.91], [-4.25, 12.93, 37.62], [0.84, 16.84, 37.38], [-0.8, 15.44, 36.98], [-0.8, 1.75, 36.98], [0.84, 12.27, 36.59], [4.36, 5.32, 36.34], [-3.48, 13.12, 36.06], [-3.07, 14.82, 35.92], [-1.96, 12.28, 35.77], [2.78, 7.28, 35.74], [1.28, 14.82, 35.55], [-1.27, 16.85, 35.38], [1.35, 13.12, 35.14], [3.99, 9.41, 34.9], [2.94, 3.35, 34.73], [4.93, 4.23, 34.53], [-0.54, 1.14, 34.5], [1.49, 8.38, 34.35], [-0.25, 17.69, 34.22], [3.61, 6.38, 33.93], [0.37, 12.93, 33.69], [-1.48, 2.7, 33.29], [2.82, 10.31, 33.29], [-3.93, 14.45, 32.88], [-0.7, 17.03, 32.65], [4.05, 7.04, 32.36], [5.79, 6.86, 32.23], [3.76, 8.74, 32.08], [0.63, 14.88, 32.04], [-1.36, 14.0, 31.84], [-0.31, 1.8, 31.68], [-2.94, 14.65, 31.47], [3.14, 6.29, 31.05], [5.6, 4.14, 30.94], [7.08, 5.74, 30.86], [-6.31, 13.68, 30.8], [1.17, 13.31, 30.61], [0.84, 11.6, 30.55], [0.08, 16.03, 30.28], [-3.4, 13.67, 30.04], [3.47, 9.25, 29.67], [3.45, 4.79, 29.36], [5.29, 5.82, 28.66], [0.09, 11.4, 28.94], [0.81, 16.08, 28.68], [-7.52, 11.76, 28.55], [2.13, 5.97, 28.27], [-1.63, 13.31, 28.7], [5.67, 8.48, 28.75], [-5.58, 13.67, 28.06], [5.64, 7.2, 27.55], [-0.42, 15.37, 27.68], [7.28, 6.74, 27.03], [0.76, 1.19, 27.22], [4.1, 3.86, 27.06], [-2.7, 14.2, 27.07], [-4.5, 14.29, 26.8], [4.6, 7.21, 26.19], [-2.27, 16.44, 26.88], [-4.96, 13.58, 25.34], [0.19, 5.85, 44.45], [-4.95, 11.49, 43.91], [-3.66, 9.72, 43.96], [0.74, 7.04, 43.35], [0.68, 8.79, 43.58], [-6.17, 10.09, 42.79], [-1.33, 4.7, 43.04], [-3.31, 11.83, 42.5], [3.01, 10.34, 42.67], [-2.97, 10.06, 42.4], [-0.34, 6.4, 42.04], [-1.4, 9.48, 41.99], [0.67, 10.06, 41.89], [3.26, 13.09, 41.94], [-2.93, 5.62, 41.87], [3.9, 11.51, 41.68], [-0.58, 3.54, 41.39], [-3.81, 9.55, 40.94], [-5.78, 8.67, 40.72], [-1.67, 7.35, 40.56], [0.38, 8.45, 40.31], [3.65, 10.92, 40.03], [-0.28, 4.05, 39.72], [1.44, 13.0, 39.48], [-0.7, 5.73, 39.4], [-3.72, 11.84, 39.43], [-5.69, 10.94, 39.24], [-4.59, 7.8, 39.04], [1.36, 8.56, 38.83], [-1.27, 3.15, 38.59], [1.28, 10.26, 38.42], [2.78, 11.84, 38.22], [-1.96, 7.72, 38.19], [-3.07, 10.26, 38.04], [-3.48, 8.56, 37.91], [4.36, 9.89, 37.62], [0.84, 7.71, 37.38], [-0.8, 6.31, 36.98], [-0.8, 10.88, 36.98], [0.84, 3.15, 36.59], [-4.25, 8.36, 36.34], [5.13, 10.08, 36.06], [-3.07, 5.69, 35.92], [-1.96, 3.16, 35.77], [-5.83, 10.32, 35.74], [1.28, 5.7, 35.55], [-1.27, 7.72, 35.38], [1.35, 3.99, 35.14], [-4.62, 12.45, 34.9], [2.94, 12.48, 34.73], [-3.68, 7.28, 34.53], [-0.54, 10.27, 34.5], [-7.12, 11.42, 34.35], [-0.25, 8.56, 34.22], [-5.0, 9.42, 33.93], [0.37, 3.8, 33.69], [-1.48, 11.83, 33.29], [-5.78, 13.35, 33.29], [4.68, 11.4, 32.88], [-0.7, 7.9, 32.65], [-4.56, 10.08, 32.36], [-2.81, 9.9, 32.23], [-4.85, 11.79, 32.08], [0.63, 5.75, 32.04], [-1.36, 4.87, 31.84], [-0.31, 10.93, 31.68], [-2.94, 5.56, 31.49], [-5.63, 9.22, 31.28], [-3.07, 7.25, 31.09], [-1.53, 8.79, 30.85], [2.33, 10.73, 30.8], [1.28, 4.13, 30.74], [0.84, 2.46, 30.53], [0.02, 6.78, 30.21], [5.15, 10.73, 30.05], [-5.19, 12.25, 29.65], [-5.08, 7.94, 29.6], [-3.53, 9.49, 29.51], [0.2, 2.38, 28.88], [0.68, 6.86, 28.56], [1.29, 8.56, 28.47], [-6.22, 9.36, 28.46], [-1.74, 4.3, 28.62], [-3.0, 11.76, 28.06], [2.93, 10.82, 27.95], [-2.96, 10.04, 27.93], [-0.62, 6.38, 27.52], [-1.36, 9.28, 27.69], [0.67, 10.17, 27.29], [-3.43, 6.77, 28.07], [-3.0, 4.35, 26.98], [4.29, 11.59, 27.15], [-3.8, 9.23, 26.67], [-2.4, 7.61, 26.31], [-4.43, 6.46, 25.69]], "relaxed_positions_A": [[4.3, 11.7, 7.48], [-2.15, 10.49, 6.75], [-2.15, 9.14, 9.01], [-4.31, 7.61, 9.11], [-4.3, 12.16, 11.26], [-2.15, 10.63, 11.22], [-2.15, 9.13, 13.38], [-4.3, 7.61, 13.38], [4.3, 12.17, 15.53], [-2.15, 10.65, 15.53], [-2.15, 9.13, 17.69], [-4.3, 7.61, 17.69], [-4.29, 6.12, 19.86], [-2.16, 10.65, 19.86], [-2.2, 9.21, 22.1], [-4.29, 7.59, 22.06], [4.34, 11.76, 23.87], [-2.16, 10.71, 24.31], [-4.31, 11.7, 7.48], [-2.15, 16.57, 6.75], [-2.15, 15.23, 9.01], [-4.31, 13.7, 9.11], [4.3, 6.07, 11.26], [-2.15, 16.72, 11.22], [-2.15, 15.21, 13.38], [-4.3, 13.69, 13.38], [-4.3, 12.17, 15.53], [-2.15, 16.73, 15.53], [-2.15, 15.21, 17.69], [-4.3, 13.69, 17.69], [-4.32, 12.17, 19.82], [6.47, 4.58, 19.84], [-2.21, 15.09, 21.89], [-4.35, 13.66, 21.96], [-4.45, 12.16, 24.15], [6.39, 4.67, 23.95], [-0.01, 17.79, 7.48], [2.15, 4.4, 6.75], [2.15, 3.06, 9.01], [-0.0, 1.53, 9.11], [0.0, 6.07, 11.26], [2.15, 4.55, 11.22], [2.15, 3.04, 13.38], [0.0, 1.52, 13.38], [0.0, 0.0, 15.53], [2.15, 4.56, 15.53], [2.15, 3.04, 17.69], [0.0, 1.52, 17.69], [-8.55, 12.17, 19.83], [2.15, 4.57, 19.87], [2.27, 3.23, 22.18], [0.11, 1.59, 21.95], [0.17, 17.86, 23.55], [2.18, 4.57, 24.45], [-0.01, 5.62, 7.48], [2.15, 10.49, 6.75], [2.15, 9.14, 9.01], [-0.0, 7.61, 9.11], [0.0, 12.16, 11.26], [2.15, 10.63, 11.22], [2.15, 9.13, 13.38], [0.0, 7.61, 13.38], [0.0, 6.09, 15.53], [2.15, 10.65, 15.53], [2.15, 9.13, 17.69], [0.0, 7.61, 17.69], [-0.02, 6.06, 19.81], [2.17, 10.66, 19.83], [2.2, 9.03, 21.88], [-0.05, 7.65, 21.92], [0.07, 5.67, 23.55], [2.12, 10.36, 24.13], [-0.01, 11.7, 7.48], [-6.46, 10.49, 6.75], [-6.46, 9.14, 9.01], [-0.0, 13.7, 9.11], [0.0, 18.25, 11.26], [-6.45, 10.63, 11.22], [2.15, 15.21, 13.38], [0.0, 13.69, 13.38], [0.0, 12.17, 15.53], [-6.45, 10.65, 15.53], [2.15, 15.21, 17.69], [0.0, 13.69, 17.69], [0.0, 12.16, 19.81], [-6.43, 10.61, 19.88], [-6.39, 9.2, 22.15], [0.05, 13.75, 21.94], [0.05, 11.75, 23.52], [-6.46, 10.46, 24.47], [4.3, 5.62, 7.48], [-2.15, 4.4, 6.75], [-2.15, 3.06, 9.01], [4.3, 7.61, 9.11], [4.3, 12.16, 11.26], [-2.15, 4.55, 11.22], [6.45, 9.13, 13.38], [4.3, 7.61, 13.38], [4.3, 6.09, 15.53], [-2.15, 4.56, 15.53], [6.45, 9.13, 17.69], [4.3, 7.61, 17.69], [4.29, 6.1, 19.88], [-2.17, 4.55, 19.82], [6.44, 9.07, 21.95], [4.32, 7.54, 22.12], [4.19, 6.31, 24.59], [-2.02, 4.33, 24.15], [0.18, 14.97, 44.38], [3.65, 8.45, 43.84], [4.94, 6.67, 43.88], [0.73, 16.16, 43.28], [-7.93, 11.83, 43.51], [2.43, 7.04, 42.71], [-1.34, 13.82, 42.97], [5.28, 8.78, 42.43], [-5.6, 13.38, 42.6], [5.62, 7.01, 42.33], [-0.35, 15.53, 41.97], [7.2, 6.43, 41.92], [0.66, 0.92, 41.81], [3.25, 3.96, 41.87], [-2.94, 14.74, 41.8], [-4.71, 14.55, 41.61], [-0.59, 12.67, 41.32], [4.79, 6.5, 40.87], [2.82, 5.63, 40.64], [-1.68, 16.47, 40.49], [0.37, 17.57, 40.24], [-4.96, 13.95, 39.96], [-0.29, 13.18, 39.65], [1.43, 3.87, 39.41], [-0.71, 14.86, 39.33], [4.87, 8.79, 39.36], [2.91, 7.89, 39.16], [4.01, 4.75, 38.97], [-7.26, 11.59, 38.75], [-1.28, 12.27, 38.51], [1.27, 1.12, 38.34], [2.77, 2.71, 38.15], [-1.97, 16.85, 38.12], [5.53, 7.21, 37.97], [5.12, 5.51, 37.83], [-4.26, 12.93, 37.55], [0.83, 16.83, 37.3], [-0.81, 15.44, 36.91], [-0.81, 1.74, 36.91], [0.83, 12.27, 36.51], [4.35, 5.32, 36.27], [-3.49, 13.11, 35.98], [-3.08, 14.82, 35.85], [-1.97, 12.28, 35.7], [2.77, 7.27, 35.66], [1.27, 14.82, 35.47], [-1.28, 16.84, 35.3], [1.34, 13.12, 35.06], [3.98, 9.4, 34.82], [2.93, 3.34, 34.66], [4.91, 4.23, 34.46], [-0.55, 1.13, 34.43], [1.48, 8.37, 34.28], [-0.27, 17.68, 34.14], [3.6, 6.37, 33.85], [0.36, 12.92, 33.62], [-1.49, 2.7, 33.22], [2.81, 10.31, 33.21], [-3.94, 14.44, 32.81], [-0.71, 17.02, 32.58], [4.04, 7.03, 32.29], [5.78, 6.85, 32.16], [3.75, 8.74, 32.01], [0.62, 14.88, 31.97], [-1.37, 14.0, 31.77], [-0.32, 1.79, 31.61], [-2.95, 14.65, 31.39], [3.11, 6.24, 31.03], [5.58, 4.15, 30.92], [7.05, 5.75, 30.77], [-6.32, 13.68, 30.74], [1.17, 13.31, 30.55], [0.83, 11.61, 30.47], [0.07, 16.01, 30.21], [-3.43, 13.68, 29.97], [3.43, 9.29, 29.55], [3.44, 4.79, 29.3], [5.25, 5.86, 28.75], [0.06, 11.41, 28.89], [0.83, 16.07, 28.61], [-7.56, 11.76, 28.46], [2.18, 6.05, 28.24], [-1.67, 13.3, 28.62], [5.77, 8.45, 28.81], [-5.6, 13.72, 28.01], [5.62, 7.19, 27.58], [-0.32, 15.25, 27.59], [7.25, 6.69, 27.04], [0.72, 1.2, 27.13], [4.16, 3.89, 27.03], [-2.7, 14.16, 26.98], [-4.5, 14.32, 26.73], [4.56, 7.21, 26.24], [-2.19, 16.41, 26.85], [-5.02, 13.59, 25.3], [0.18, 5.84, 44.38], [-4.96, 11.49, 43.84], [-3.67, 9.71, 43.88], [0.73, 7.04, 43.28], [0.67, 8.78, 43.51], [-6.18, 10.08, 42.71], [-1.34, 4.69, 42.97], [-3.33, 11.82, 42.43], [3.0, 10.34, 42.6], [-2.98, 10.05, 42.33], [-0.35, 6.4, 41.97], [-1.41, 9.47, 41.92], [0.66, 10.05, 41.81], [3.25, 13.09, 41.87], [-2.94, 5.61, 41.8], [3.89, 11.5, 41.61], [-0.59, 3.54, 41.32], [-3.82, 9.54, 40.87], [-5.79, 8.67, 40.64], [-1.68, 7.35, 40.49], [0.37, 8.44, 40.24], [3.64, 10.91, 39.96], [-0.29, 4.05, 39.65], [1.43, 13.0, 39.41], [-0.71, 5.73, 39.33], [-3.73, 11.83, 39.36], [-5.7, 10.93, 39.16], [-4.6, 7.79, 38.97], [1.35, 8.55, 38.75], [-1.28, 3.15, 38.51], [1.27, 10.25, 38.34], [2.77, 11.84, 38.15], [-1.97, 7.72, 38.12], [-3.08, 10.25, 37.97], [-3.49, 8.55, 37.83], [4.35, 9.88, 37.55], [0.83, 7.7, 37.3], [-0.81, 6.31, 36.91], [-0.81, 10.87, 36.91], [0.83, 3.14, 36.51], [-4.26, 8.36, 36.27], [5.12, 10.07, 35.98], [-3.08, 5.69, 35.85], [-1.97, 3.15, 35.7], [-5.84, 10.31, 35.66], [1.27, 5.69, 35.47], [-1.28, 7.72, 35.3], [1.34, 3.99, 35.06], [-4.63, 12.44, 34.82], [2.93, 12.47, 34.66], [-3.69, 7.27, 34.46], [-0.55, 10.26, 34.43], [-7.13, 11.42, 34.28], [-0.27, 8.55, 34.14], [-5.01, 9.42, 33.85], [0.36, 3.79, 33.62], [-1.49, 11.83, 33.22], [-5.79, 13.35, 33.21], [4.67, 11.4, 32.81], [-0.71, 7.89, 32.58], [-4.57, 10.07, 32.29], [-2.83, 9.89, 32.16], [-4.86, 11.78, 32.01], [0.62, 5.75, 31.97], [-1.37, 4.87, 31.77], [-0.32, 10.92, 31.61], [-2.94, 5.56, 31.41], [-5.61, 9.15, 31.24], [-3.08, 7.25, 31.04], [-1.54, 8.78, 30.77], [2.31, 10.71, 30.76], [1.25, 4.13, 30.69], [0.83, 2.47, 30.46], [-0.0, 6.76, 30.13], [5.12, 10.72, 30.0], [-5.22, 12.26, 29.55], [-5.06, 7.95, 29.52], [-3.51, 9.48, 29.49], [0.2, 2.39, 28.81], [0.69, 6.9, 28.5], [1.26, 8.62, 28.46], [-6.14, 9.46, 28.47], [-1.83, 4.3, 28.52], [-3.06, 11.75, 28.02], [2.86, 10.91, 27.96], [-2.99, 10.02, 27.88], [-0.55, 6.48, 27.36], [-1.38, 9.27, 27.68], [0.61, 10.18, 27.22], [-3.31, 6.63, 28.02], [-3.22, 4.17, 26.98], [4.25, 11.57, 27.09], [-3.86, 9.12, 26.7], [-2.37, 7.58, 26.25], [-4.44, 6.48, 25.67]], "largest_force_eV_per_A": 0.064}, "notes_on_the_results": {"warnings": ["Bi₄Ge₃O₁₂'s bare levels, and so the dipole, are those of its partly filled plane, and may be far from a real surface's. So may the line-up, where the crystals hardly bond.", "The joined cell has rearranged, moving an atom of O in Bi₄Ge₃O₁₂ by 1.9 Å, and another search could end elsewhere.", "The comparison with measurements had no search of the whole zone, and took every spin–orbit shift from r²SCAN, so it doesn't test how the edges of Bi₄Ge₃O₁₂ are found here."], "why_null": "Values of other_endings that aren't known to be sound are left out."}, "run_times": ["structure search with the learned potential PET-MAD and D3 (298 atoms): 1,081 s on 16 vCPUs (Intel Xeon).", "r²SCAN+rVV10 potentials and edges of a bulk crystal in our DFT code, 2 runs (2 to 38 atoms): 4 to 28 s each on 16 vCPUs (AMD EPYC).", "HSE06 band edges of a bulk crystal in our DFT code (2 atoms): 26 s on 16 vCPUs (Intel Xeon).", "HSE06 band edges of a bulk crystal in our DFT code (38 atoms): 45 s on 60 vCPUs (AMD EPYC).", "r²SCAN+rVV10 relaxation of a slab in our DFT code (298 atoms): 942 s on 60 vCPUs (Intel Xeon).", "r²SCAN+rVV10 single point of a slab in our DFT code (298 atoms): 201 s on 60 vCPUs (Intel Xeon).", "r²SCAN+rVV10 relaxation of a slab in our DFT code, 4 runs (108 to 298 atoms): 108 to 2,592 s each on 16 vCPUs (AMD EPYC, Intel Xeon).", "r²SCAN+rVV10 single point of a slab in our DFT code, 4 runs (108 to 298 atoms): 141 to 671 s each on 16 vCPUs (Intel Xeon).", "HSE06 band edges of ZnTe, at listed points and over the zone, in our DFT code (2 atoms): 11 s on 16 vCPUs (Intel Xeon).", "HSE06 band edges of Bi₄Ge₃O₁₂, at listed points and over the zone, in our DFT code (38 atoms): 43 s on 16 vCPUs (AMD EPYC).", "HSE06 band edges of Bi₄Ge₃O₁₂ over the zone, without and with spin–orbit coupling, each started from r²SCAN, in our DFT code (38 atoms): 4,048 s on 16 vCPUs (Intel Xeon)."]}